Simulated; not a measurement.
{"series": "O replaced by 2 Br (1 for each (1×1) cell), on bare (001) faces of the class: oxide", "what_changes": "the material, and with it the slab's cell and thickness", "about": "These values are gathered from the members' own records, and the series may have further members that aren't given here. A pair of members is compared in the methods that have both. The methods disagree on it if two put it in opposite orders, each by more than any stated margin, and it's otherwise too close to tell if one is within that margin. Signs are counted likewise. A percentage is null where the mean size is within the margin. Agreement between methods doesn't show that they're right.", "quantities": [{"quantity": "the mean energy of O(surface) + 2 HBr(g) → 2 Br(surface) + H₂O(g), in eV", "methods_and_checks": [{"for": ["a rearranged form of bare anatase TiO₂(001), at 7.0 per nm²"], "about": "r²SCAN+rVV10, on the lowest structures that a search on learned potentials and DFT's relaxations found. A mean or a change counts from the starting surface. RPBE, rev-vdW-DF2 and HSE06 are single points on the r²SCAN+rVV10 structures and lattice, and of those only rev-vdW-DF2 has dispersion. The cell keeps the untreated lattice, so a modified layer can be strained. Energies have no zero-point, thermal or spin–orbit terms, and none is a barrier. These values haven't been checked against measurements. The starting surface is a rearranged form, which a search with nothing added found below the surface as it was first made."}, {"for": ["bare monoclinic WO₃(001), at 1.8 per nm²"], "about": "r²SCAN+rVV10, on the lowest structures that a search on learned potentials and DFT's relaxations found. A mean or a change counts from the starting surface. RPBE, rev-vdW-DF2 and HSE06 are single points on the r²SCAN+rVV10 structures and lattice, and of those only rev-vdW-DF2 has dispersion. The cell keeps the untreated lattice, so a modified layer can be strained. Energies have no zero-point, thermal or spin–orbit terms, and none is a barrier. These values haven't been checked against measurements."}], "members": [{"member": "a rearranged form of bare anatase TiO₂(001), at 7.0 per nm²", "note": "Back bonds broken in the cell, besides those of the atoms that were exchanged: 0. Added atoms that lie beneath a neighbour: 3. Atoms other than H, N, O, S and halogens that lie over 1.2 Å from the starting places that they best match: 3 Ti (up to 5.4 Å; 3 lifted by over 1.5 Å, and at most 5.3). At least one group is held only by a long bond or hydrogen bond, which the counts of bonds, here and in the removals, can leave out.", "r²SCAN+rVV10": -0.93, "RPBE": -0.39, "rev-vdW-DF2": -0.81, "HSE06": -0.65}, {"member": "bare monoclinic WO₃(001), at 1.8 per nm²", "note": "The added atoms lie on the surface, and break none of its back bonds.", "r²SCAN+rVV10": -0.77, "RPBE": 0.33, "rev-vdW-DF2": -0.62, "HSE06": -0.18}], "agreement": {"margin": 0.03, "all methods": {"on_each_member's_sign": {"agree": 1, "disagree": 1}, "on_each_pair's_order": {"agree": 1, "disagree": 0}}, "RPBE against r²SCAN+rVV10": {"on_each_member's_sign": {"agree": 1, "disagree": 1}, "on_each_pair's_order": {"agree": 1, "disagree": 0}, "mean_difference": 0.82, "mean_absolute_difference_as_percent_of_the_mean_size": 96.5, "mean_absolute_difference_in_changes_between_members_as_percent_of_their_mean_size": 350.0}, "rev-vdW-DF2 against r²SCAN+rVV10": {"on_each_member's_sign": {"agree": 2, "disagree": 0}, "on_each_pair's_order": {"agree": 1, "disagree": 0}, "mean_difference": 0.135, "mean_absolute_difference_as_percent_of_the_mean_size": 15.9, "mean_absolute_difference_in_changes_between_members_as_percent_of_their_mean_size": 18.8}, "HSE06 against r²SCAN+rVV10": {"on_each_member's_sign": {"agree": 2, "disagree": 0}, "on_each_pair's_order": {"agree": 1, "disagree": 0}, "mean_difference": 0.435, "mean_absolute_difference_as_percent_of_the_mean_size": 51.2, "mean_absolute_difference_in_changes_between_members_as_percent_of_their_mean_size": 193.8}}}, {"quantity": "the rise of the vacuum level over the slab's inside, in eV", "methods_and_checks": [{"for": ["a rearranged form of bare anatase TiO₂(001), at 7.0 per nm²"], "about": "r²SCAN+rVV10, on the lowest structures that a search on learned potentials and DFT's relaxations found. A mean or a change counts from the starting surface. RPBE, rev-vdW-DF2 and HSE06 are single points on the r²SCAN+rVV10 structures and lattice, and of those only rev-vdW-DF2 has dispersion. The cell keeps the untreated lattice, so a modified layer can be strained. Energies have no zero-point, thermal or spin–orbit terms, and none is a barrier. These values haven't been checked against measurements. The starting surface is a rearranged form, which a search with nothing added found below the surface as it was first made. A rebuilt layer's shift of levels depends on the structure that its search ended in, which all the methods share. In 76 such layers a second search moved it by a mean 22% (0.24 eV) in r²SCAN+rVV10, and by up to 2 eV, with a change of sign. It moved 78 plain overlayers' shifts by a mean 4%, and seven of those by 0.05 to 0.5 eV."}, {"for": ["bare monoclinic WO₃(001), at 1.8 per nm²"], "about": "r²SCAN+rVV10, on the lowest structures that a search on learned potentials and DFT's relaxations found. A mean or a change counts from the starting surface. RPBE, rev-vdW-DF2 and HSE06 are single points on the r²SCAN+rVV10 structures and lattice, and of those only rev-vdW-DF2 has dispersion. The cell keeps the untreated lattice, so a modified layer can be strained. Energies have no zero-point, thermal or spin–orbit terms, and none is a barrier. These values haven't been checked against measurements."}], "members": [{"member": "a rearranged form of bare anatase TiO₂(001), at 7.0 per nm²", "r²SCAN+rVV10": 0.55, "RPBE": 0.52, "rev-vdW-DF2": 0.38, "HSE06": 0.6}, {"member": "bare monoclinic WO₃(001), at 1.8 per nm²", "r²SCAN+rVV10": 0.21, "RPBE": 0.19, "rev-vdW-DF2": 0.1, "HSE06": 0.23}], "agreement": {"margin": 0.03, "all methods": {"on_each_member's_sign": {"agree": 2, "disagree": 0}, "on_each_pair's_order": {"agree": 1, "disagree": 0}}, "RPBE against r²SCAN+rVV10": {"on_each_member's_sign": {"agree": 2, "disagree": 0}, "on_each_pair's_order": {"agree": 1, "disagree": 0}, "mean_difference": -0.025, "mean_absolute_difference_as_percent_of_the_mean_size": 6.6, "mean_absolute_difference_in_changes_between_members_as_percent_of_their_mean_size": 2.9}, "rev-vdW-DF2 against r²SCAN+rVV10": {"on_each_member's_sign": {"agree": 2, "disagree": 0}, "on_each_pair's_order": {"agree": 1, "disagree": 0}, "mean_difference": -0.14, "mean_absolute_difference_as_percent_of_the_mean_size": 36.8, "mean_absolute_difference_in_changes_between_members_as_percent_of_their_mean_size": 17.6}, "HSE06 against r²SCAN+rVV10": {"on_each_member's_sign": {"agree": 2, "disagree": 0}, "on_each_pair's_order": {"agree": 1, "disagree": 0}, "mean_difference": 0.035, "mean_absolute_difference_as_percent_of_the_mean_size": 9.2, "mean_absolute_difference_in_changes_between_members_as_percent_of_their_mean_size": 8.8}}}]}